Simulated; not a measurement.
{"material": "F-43m InSb(110) on Pnma GdScO₃(001)", "family": "junctions of semiconductors and insulators", "design": {"substrate": "GdScO3", "film": "InSb", "fit": 1}, "method": "One abrupt interface between two stoichiometric slabs in vacuum, at 0 K, with the film strained to the substrate. Indices are on the axes of each space group's standard setting. Each crystal was relaxed beforehand in r²SCAN+rVV10 in VASP. The learned potential PET-MAD ranked its faces and endings, and with D3 chose the arrangement, and but for magnetic metals and some other magnets set the film's thinning and inner displacements and each slab's far face, which DFT holds as they are. r²SCAN+rVV10 in our DFT code (PAW, 480 eV, dipole correction) relaxed up to 6 Å on each side of the interface, and the same atoms of each slab alone, for up to three pairs of endings. The values are those of the pair with the highest work of separation less the cost of its two cuts, which is the potential's less what the bare slabs gain in DFT. Band edges are those of the unstrained bulk crystals in HSE06, plus any spin–orbit shift from r²SCAN in VASP, lined up by the atoms' potentials in each slab's middle, and followed to the interface along any field there.", "check_against_measurements": {"summary": "The valence offsets were compared with published measurements on 103 pairs, whatever face was measured, and the conduction offsets on 40, many of them derived from measured gaps. They were 0.91 and 0.93 eV off (root mean square). Half of the valence offsets were within 0.38 eV, but 19 missed by over 1 eV, and the worst by 3.9 eV. Sorted afterwards, those with a face that is said to be made neutral by a partly filled plane, or with a warning of a field, did no better than predicting no change, and those with a gap of over 6 eV were about 1.2 eV off. The work and the dipole are unchecked. About a fifth of the library was added after this comparison: most of its magnets, ordered alloys and semimetals, every crystal of over 24 atoms, and those with Pr, Nd or a noble gas.", "properties": {"valence offset": {"bar": "missed, with a mean error in a change of 0.92 eV, against a bar of 0.35 and 1.76 for predicting no change", "least_change_taken_as_resolved": "0.95 eV"}, "conduction offset": {"bar": "missed, with a mean error in a change of 0.70 eV, against a bar of 0.35 and 1.42 for predicting no change", "least_change_taken_as_resolved": "0.95 eV"}}}, "known_limit": "Where our DFT code holds a lanthanide's 4f shell in the core, it uses pslibrary's PAW files with an added f projector. That projector was set by agreement with VASP, so a repeat in VASP isn't wholly independent. Our DFT code often warns that a k-mesh, which is shifted off Γ, lacks the crystal's symmetry. For 107 bulk crystals with that warning, the HSE06 gaps were within 0.1 eV of VASP's. Its effect on the slabs is untested.", "warnings": ["The 4f electrons of Gd are held in the core, as for a trivalent atom, by pslibrary's PAW files with an added f projector that was set by agreement with VASP.", "Nothing tests how far the two crystals would react in time, or whether this interface could be grown. Other faces, endings or oxygen contents can give very different values."], "caution": "Some of these results are doubtful; see the notes after them.", "substrate": {"formula": "GdScO3", "space_group": "Pnma", "lattice_lengths_A": [5.74, 7.91, 5.451], "face": "(001)", "cells_in_the_ending": 1, "outer_planes_before_relaxing": "O₂, O at 0.4 Å, Gd₂Sc₂ at 1.0 Å, O at 1.7 Å", "on_the_relaxed_bare_face": "each element's outermost atom lies at a depth of 0.0 Å for O, 0.7 Å for Gd and 0.8 Å for Sc", "hse06_gap_eV": 6.28, "r2scan_rvv10_gap_without_spin_orbit_coupling_eV": 5.03, "spin_orbit_coupling_included": true, "bare_ionisation_energy_eV": 6.68, "bare_electron_affinity_eV": 0.4}, "film": {"formula": "InSb", "space_group": "F-43m", "lattice_lengths_A": [6.528, 6.528, 6.528], "face": "(110)", "cells_in_the_ending": 1, "outer_planes_before_relaxing": "InSb, InSb at 2.3 Å", "on_the_relaxed_bare_face": "each element's outermost atom lies at a depth of 0.0 Å for Sb and 0.8 Å for In", "note": "The lattice lengths are the unstrained crystal's, and the bare levels the strained film's.", "hse06_gap_eV": 0.09, "r2scan_rvv10_gap_without_spin_orbit_coupling_eV": 0.09, "spin_orbit_coupling_included": true, "bare_ionisation_energy_eV": 4.6, "bare_electron_affinity_eV": 4.51}, "fit": "3 cells of InSb(110) on 2 of GdScO₃(001), with [1-1-2] along [010], in 90.8 Å² and 200 atoms; the film is strained by +1.5% and −1.1% in the plane and +0.1% along its normal", "values": {"valence_offset_eV": 2.89, "conduction_offset_eV": -3.3, "work_of_separation_J_per_m2": 0.81, "shortest_distance_across_A": 2.11, "interface_dipole_eV": 0.81, "alignment": "straddling (type I), with the lower conduction edge in InSb and the higher valence edge in InSb"}, "standard_errors": {}, "definitions": {"valence_offset_eV": "The film's valence edge less the substrate's.", "conduction_offset_eV": "The film's conduction edge less the substrate's.", "work_of_separation_J_per_m2": "The energy to part the interface into two relaxed slabs, with the film still strained.", "shortest_distance_across_A": "The shortest distance between an atom of the substrate and one of the film.", "interface_dipole_eV": "How far joining raises the film's levels against the substrate's, from where a common vacuum level puts them."}, "search": ["the learned potential PET-MAD, with D3's dispersion, relaxed 32 placings, and has a work of separation of 0.85 J/m² for this one", "GdScO₃ ends, before relaxing and in one cell of its face, in O₂, O at 0.4 Å, Gd₂Sc₂ at 1.0 Å, O at 1.7 Å", "InSb ends, before relaxing and in one cell of its face, in InSb, InSb at 2.3 Å", "the potential has no spin, and was given Y in place of Gd"], "other_endings": [], "bonding": "shortest distance across 2.11 Å (In–O, the film's atom first); contacts within 1.17 times their covalent radii and 0.7 Å of both atoms' shortest: In–O 3.3 per nm² at 2.11–2.26 Å, Sb–Sc 2.2 per nm² at 3.10–3.19 Å, Sb–Gd 4.4 per nm² at 3.13–3.65 Å", "structure": {"cell_A": [[0.0, 7.91, 0.0], [-11.48, 0.0, 0.0], [0.0, 0.0, 56.0]], "symbols": "O O O Gd Sc Sc Gd O O O O O O Gd Sc Sc Gd O O O O O O Gd Sc Sc Gd O O O O O O Gd Sc Sc Gd O O O O O O Gd Sc Sc Gd O O O O O O Gd Sc Sc Gd O O O O O O Gd Sc Sc Gd O O O O O O Gd Sc Sc Gd O O O O O O Gd Sc Sc Gd O O O O O O Gd Sc Sc Gd O O O O O O Gd Sc Sc Gd O O O O O O Gd Sc Sc Gd O O O O O O Gd Sc Sc Gd O O O O O O Gd Sc Sc Gd O O O In Sb In Sb In Sb In Sb In Sb In Sb In Sb In Sb In Sb In Sb In Sb In Sb In Sb In Sb In Sb In Sb In Sb In Sb In Sb In Sb In Sb In Sb In Sb In Sb In Sb In Sb In Sb In Sb In Sb In Sb", "substrate_atoms": 140, "positions_from_the_learned_potential_A": [[-3.65, 3.77, 7.57], [-3.65, 0.19, 7.57], [-5.41, 5.93, 7.83], [-2.65, 1.98, 8.3], [-5.51, 7.87, 8.35], [-5.52, 4.0, 8.34], [-3.13, 5.93, 8.35], [-0.37, 1.98, 8.62], [-1.66, 4.5, 9.41], [-1.66, 7.36, 9.42], [-4.65, 4.39, 10.1], [-4.65, 7.46, 10.1], [-3.21, 1.98, 10.37], [-0.37, 5.93, 10.88], [-2.83, 7.89, 11.04], [-2.83, 3.97, 11.04], [-5.37, 1.98, 11.16], [-2.53, 5.93, 11.75], [-1.12, 3.38, 12.09], [-1.12, 0.58, 12.09], [-3.98, 3.44, 12.7], [-3.98, 0.51, 12.7], [-5.44, 5.93, 13.06], [-2.51, 1.98, 13.64], [-5.74, 0.0, 13.74], [-5.74, 3.95, 13.74], [-3.23, 5.93, 13.84], [-0.3, 1.98, 14.42], [-1.76, 4.47, 14.78], [-1.76, 7.4, 14.78], [-4.63, 4.47, 15.43], [-4.63, 7.4, 15.43], [-3.17, 1.98, 15.79], [-0.36, 5.93, 16.37], [-2.87, 0.0, 16.47], [-2.87, 3.95, 16.47], [-5.38, 1.98, 16.57], [-2.57, 5.93, 17.15], [-1.11, 3.44, 17.51], [-1.11, 0.51, 17.51], [-3.98, 3.44, 18.15], [-3.98, 0.51, 18.15], [-5.44, 5.93, 18.51], [-2.51, 1.98, 19.09], [-5.74, 0.0, 19.19], [-5.74, 3.95, 19.19], [-3.23, 5.93, 19.29], [-0.3, 1.98, 19.87], [-1.76, 4.47, 20.23], [-1.76, 7.4, 20.23], [-4.6, 4.5, 20.87], [-4.6, 7.35, 20.85], [-3.21, 2.0, 21.21], [-0.35, 5.92, 21.77], [-2.92, 0.02, 21.92], [-2.85, 3.95, 21.86], [-5.37, 2.0, 21.96], [-2.54, 5.94, 22.56], [-1.1, 3.44, 22.85], [-1.16, 0.5, 22.89], [-4.0, 3.56, 23.69], [-4.09, 0.74, 23.58], [-5.41, 6.0, 24.14], [-2.43, 2.11, 24.5], [-6.01, 0.12, 24.54], [-5.8, 3.94, 24.52], [-3.09, 5.77, 24.62], [-0.13, 1.92, 25.06], [-1.82, 4.24, 25.34], [-2.07, 7.53, 25.45], [-9.39, 3.77, 7.57], [-9.39, 0.19, 7.57], [-11.15, 5.93, 7.83], [-8.39, 1.98, 8.3], [-11.26, 7.87, 8.35], [-11.26, 4.0, 8.34], [-8.87, 5.93, 8.35], [-6.11, 1.98, 8.62], [-7.4, 4.5, 9.41], [-7.4, 7.36, 9.42], [-10.39, 4.39, 10.1], [-10.39, 7.46, 10.1], [-8.95, 1.98, 10.37], [-6.11, 5.93, 10.88], [-8.57, 7.89, 11.04], [-8.57, 3.97, 11.04], [-11.11, 1.98, 11.16], [-8.27, 5.93, 11.75], [-6.86, 3.38, 12.09], [-6.86, 0.58, 12.09], [-9.72, 3.44, 12.7], [-9.72, 0.51, 12.7], [-11.18, 5.93, 13.06], [-8.25, 1.98, 13.64], [0.0, 0.0, 13.74], [0.0, 3.95, 13.74], [-8.97, 5.93, 13.84], [-6.04, 1.98, 14.42], [-7.5, 4.47, 14.78], [-7.5, 7.4, 14.78], [-10.37, 4.47, 15.43], [-10.37, 7.4, 15.43], [-8.91, 1.98, 15.79], [-6.1, 5.93, 16.37], [-8.61, 0.0, 16.47], [-8.61, 3.95, 16.47], [-11.12, 1.98, 16.57], [-8.31, 5.93, 17.15], [-6.85, 3.44, 17.51], [-6.85, 0.51, 17.51], [-9.72, 3.44, 18.15], [-9.72, 0.51, 18.15], [-11.18, 5.93, 18.51], [-8.25, 1.98, 19.09], [0.0, 0.0, 19.19], [0.0, 3.95, 19.19], [-8.97, 5.93, 19.29], [-6.04, 1.98, 19.87], [-7.5, 4.47, 20.23], [-7.5, 7.4, 20.23], [-10.34, 4.5, 20.86], [-10.35, 7.37, 20.87], [-8.91, 1.95, 21.18], [-6.11, 5.95, 21.82], [-8.6, 0.03, 21.9], [-8.6, 3.91, 21.92], [-11.12, 1.96, 22.03], [-8.28, 5.92, 22.62], [-6.69, 3.65, 22.82], [-6.71, 0.39, 22.74], [-9.75, 3.22, 23.43], [-9.81, 0.38, 23.61], [-11.17, 5.93, 23.95], [-9.0, 1.85, 25.06], [-0.22, 7.86, 24.57], [-11.45, 3.95, 24.67], [-9.0, 6.11, 24.64], [-6.53, 2.18, 25.35], [-9.7, 4.15, 25.82], [-7.8, 7.75, 25.33], [-1.83, 3.94, 47.62], [-10.62, 3.74, 48.43], [-2.13, 7.46, 45.93], [-3.1, 2.2, 45.85], [-2.1, 3.55, 43.57], [-10.73, 3.56, 43.57], [-2.1, 7.5, 41.26], [-3.08, 2.24, 41.26], [-2.1, 3.55, 38.95], [-10.73, 3.56, 38.95], [-2.1, 7.5, 36.64], [-3.08, 2.24, 36.64], [-2.1, 3.55, 34.33], [-10.73, 3.56, 34.33], [-2.1, 7.5, 32.02], [-3.08, 2.24, 32.02], [-2.19, 3.56, 29.68], [-10.8, 3.5, 29.78], [-1.85, 7.78, 27.6], [-3.27, 2.28, 27.47], [-5.65, 6.58, 47.62], [-2.97, 6.37, 48.43], [-5.95, 2.19, 45.93], [-6.93, 4.84, 45.85], [-5.93, 6.19, 43.57], [-3.08, 6.2, 43.57], [-5.93, 2.23, 41.26], [-6.91, 4.88, 41.26], [-5.93, 6.19, 38.95], [-3.08, 6.2, 38.95], [-5.93, 2.23, 36.64], [-6.91, 4.88, 36.64], [-5.93, 6.19, 34.33], [-3.08, 6.2, 34.33], [-5.93, 2.23, 32.02], [-6.91, 4.88, 32.02], [-5.84, 6.19, 29.73], [-3.01, 6.23, 29.68], [-6.06, 2.4, 27.54], [-6.69, 5.12, 27.3], [-9.48, 1.3, 47.62], [-6.8, 1.1, 48.43], [-9.78, 4.83, 45.93], [-10.76, 7.48, 45.85], [-9.75, 0.91, 43.57], [-6.91, 0.93, 43.57], [-9.75, 4.87, 41.26], [-10.73, 7.52, 41.26], [-9.75, 0.91, 38.95], [-6.91, 0.93, 38.95], [-9.75, 4.87, 36.64], [-10.73, 7.52, 36.64], [-9.75, 0.91, 34.33], [-6.91, 0.93, 34.33], [-9.75, 4.87, 32.02], [-10.73, 7.52, 32.02], [-9.73, 0.91, 29.76], [-6.93, 0.89, 29.75], [-9.47, 4.91, 27.79], [-10.5, 7.56, 27.39]], "relaxed_positions_A": [[-3.65, 3.77, 7.57], [-3.65, 0.19, 7.57], [-5.41, 5.93, 7.83], [-2.65, 1.98, 8.3], [-5.51, 7.87, 8.35], [-5.52, 4.0, 8.34], [-3.13, 5.93, 8.35], [-0.37, 1.98, 8.62], [-1.66, 4.5, 9.41], [-1.66, 7.36, 9.42], [-4.65, 4.39, 10.1], [-4.65, 7.46, 10.1], [-3.21, 1.98, 10.37], [-0.37, 5.93, 10.88], [-2.83, 7.89, 11.04], [-2.83, 3.97, 11.04], [-5.37, 1.98, 11.16], [-2.53, 5.93, 11.75], [-1.12, 3.38, 12.09], [-1.12, 0.58, 12.09], [-3.98, 3.44, 12.7], [-3.98, 0.51, 12.7], [-5.44, 5.93, 13.06], [-2.51, 1.98, 13.64], [-5.74, 0.0, 13.74], [-5.74, 3.95, 13.74], [-3.23, 5.93, 13.84], [-0.3, 1.98, 14.42], [-1.76, 4.47, 14.78], [-1.76, 7.4, 14.78], [-4.63, 4.47, 15.43], [-4.63, 7.4, 15.43], [-3.17, 1.98, 15.79], [-0.36, 5.93, 16.37], [-2.87, 0.0, 16.47], [-2.87, 3.95, 16.47], [-5.38, 1.98, 16.57], [-2.57, 5.93, 17.15], [-1.11, 3.44, 17.51], [-1.11, 0.51, 17.51], [-3.98, 3.44, 18.15], [-3.98, 0.51, 18.15], [-5.44, 5.93, 18.51], [-2.51, 1.98, 19.09], [-5.74, 0.0, 19.19], [-5.74, 3.95, 19.19], [-3.23, 5.93, 19.29], [-0.3, 1.98, 19.87], [-1.76, 4.47, 20.23], [-1.76, 7.4, 20.23], [-4.61, 4.47, 20.87], [-4.6, 7.38, 20.85], [-3.19, 2.0, 21.26], [-0.35, 5.92, 21.8], [-2.93, 0.02, 21.93], [-2.85, 3.96, 21.88], [-5.38, 2.01, 21.99], [-2.59, 5.94, 22.57], [-1.1, 3.47, 22.88], [-1.16, 0.47, 22.92], [-4.03, 3.55, 23.69], [-4.1, 0.68, 23.61], [-5.46, 5.99, 24.21], [-2.43, 2.09, 24.52], [-6.02, 0.14, 24.59], [-5.79, 3.94, 24.55], [-3.12, 5.82, 24.66], [-0.1, 1.92, 25.06], [-1.84, 4.25, 25.37], [-2.06, 7.59, 25.5], [-9.39, 3.77, 7.57], [-9.39, 0.19, 7.57], [-11.15, 5.93, 7.83], [-8.39, 1.98, 8.3], [-11.26, 7.87, 8.35], [-11.26, 4.0, 8.34], [-8.87, 5.93, 8.35], [-6.11, 1.98, 8.62], [-7.4, 4.5, 9.41], [-7.4, 7.36, 9.42], [-10.39, 4.39, 10.1], [-10.39, 7.46, 10.1], [-8.95, 1.98, 10.37], [-6.11, 5.93, 10.88], [-8.57, 7.89, 11.04], [-8.57, 3.97, 11.04], [-11.11, 1.98, 11.16], [-8.27, 5.93, 11.75], [-6.86, 3.38, 12.09], [-6.86, 0.58, 12.09], [-9.72, 3.44, 12.7], [-9.72, 0.51, 12.7], [-11.18, 5.93, 13.06], [-8.25, 1.98, 13.64], [0.0, 0.0, 13.74], [0.0, 3.95, 13.74], [-8.97, 5.93, 13.84], [-6.04, 1.98, 14.42], [-7.5, 4.47, 14.78], [-7.5, 7.4, 14.78], [-10.37, 4.47, 15.43], [-10.37, 7.4, 15.43], [-8.91, 1.98, 15.79], [-6.1, 5.93, 16.37], [-8.61, 0.0, 16.47], [-8.61, 3.95, 16.47], [-11.12, 1.98, 16.57], [-8.31, 5.93, 17.15], [-6.85, 3.44, 17.51], [-6.85, 0.51, 17.51], [-9.72, 3.44, 18.15], [-9.72, 0.51, 18.15], [-11.18, 5.93, 18.51], [-8.25, 1.98, 19.09], [0.0, 0.0, 19.19], [0.0, 3.95, 19.19], [-8.97, 5.93, 19.29], [-6.04, 1.98, 19.87], [-7.5, 4.47, 20.23], [-7.5, 7.4, 20.23], [-10.34, 4.48, 20.86], [-10.36, 7.4, 20.87], [-8.88, 1.95, 21.23], [-6.11, 5.95, 21.85], [-8.6, 0.03, 21.92], [-8.61, 3.91, 21.93], [-11.12, 1.96, 22.05], [-8.33, 5.93, 22.59], [-6.72, 3.68, 22.87], [-6.73, 0.37, 22.77], [-9.74, 3.27, 23.47], [-9.81, 0.38, 23.62], [-11.18, 5.94, 24.01], [-9.02, 1.86, 25.12], [-0.21, 7.86, 24.6], [-11.47, 3.97, 24.71], [-8.98, 6.08, 24.67], [-6.49, 2.17, 25.38], [-9.73, 4.13, 25.89], [-7.8, 7.76, 25.39], [-1.84, 3.9, 47.68], [-10.64, 3.7, 48.49], [-2.14, 7.42, 45.99], [-3.12, 2.17, 45.91], [-2.12, 3.51, 43.63], [-10.75, 3.52, 43.63], [-2.12, 7.47, 41.32], [-3.1, 2.2, 41.32], [-2.12, 3.51, 39.01], [-10.75, 3.52, 39.01], [-2.12, 7.47, 36.7], [-3.1, 2.2, 36.7], [-2.12, 3.51, 34.39], [-10.75, 3.52, 34.39], [-2.12, 7.47, 32.08], [-3.1, 2.2, 32.08], [-2.2, 3.54, 29.77], [-10.82, 3.47, 29.85], [-1.84, 7.79, 27.66], [-3.27, 2.27, 27.53], [-5.67, 6.54, 47.68], [-2.98, 6.33, 48.49], [-5.97, 2.15, 45.99], [-6.95, 4.8, 45.91], [-5.94, 6.15, 43.63], [-3.1, 6.16, 43.63], [-5.94, 2.19, 41.32], [-6.92, 4.84, 41.32], [-5.94, 6.15, 39.01], [-3.1, 6.16, 39.01], [-5.94, 2.19, 36.7], [-6.92, 4.84, 36.7], [-5.94, 6.15, 34.39], [-3.1, 6.16, 34.39], [-5.94, 2.19, 32.08], [-6.92, 4.84, 32.08], [-5.86, 6.15, 29.8], [-3.03, 6.2, 29.72], [-6.05, 2.36, 27.6], [-6.76, 5.06, 27.38], [-9.5, 1.27, 47.68], [-6.81, 1.06, 48.49], [-9.8, 4.79, 45.99], [-10.77, 7.44, 45.91], [-9.77, 0.87, 43.63], [-6.92, 0.89, 43.63], [-9.77, 4.83, 41.32], [-10.75, 7.48, 41.32], [-9.77, 0.87, 39.01], [-6.92, 0.89, 39.01], [-9.77, 4.83, 36.7], [-10.75, 7.48, 36.7], [-9.77, 0.87, 34.39], [-6.92, 0.89, 34.39], [-9.77, 4.83, 32.08], [-10.75, 7.48, 32.08], [-9.73, 0.88, 29.84], [-6.94, 0.85, 29.79], [-9.55, 4.91, 27.85], [-10.51, 7.56, 27.45]], "largest_force_eV_per_A": 0.066}, "notes_on_the_results": {"warnings": ["r²SCAN inverts InSb's bands, at least with spin–orbit coupling, so its shifts are those of its p and s levels at Γ, which were told apart once beforehand. Its edges are less sure for that.", "The joined cell has rearranged, moving an atom of O in GdScO₃ by 2.3 Å, and another search could end elsewhere."]}, "run_times": ["structure search with the learned potential PET-MAD and D3 (200 atoms): 395 s on 16 vCPUs (AMD EPYC).", "r²SCAN+rVV10 potentials and edges of a bulk crystal in our DFT code (20 atoms): 10 s on 16 vCPUs (AMD EPYC).", "HSE06 band edges of a bulk crystal in our DFT code (20 atoms): 62 s on 60 vCPUs (AMD EPYC).", "r²SCAN+rVV10 potentials and edges of a bulk crystal in our DFT code (2 atoms): 5 s on 16 vCPUs (AMD EPYC).", "HSE06 band edges of a bulk crystal in our DFT code (2 atoms): 6 s on 16 vCPUs (AMD EPYC).", "r²SCAN+rVV10 relaxation of a slab in our DFT code, 2 runs (140 to 200 atoms): 443 to 4,842 s each on 16 vCPUs (AMD EPYC).", "r²SCAN+rVV10 single point of a slab in our DFT code, 2 runs (140 to 200 atoms): 213 to 4,526 s each on 16 vCPUs (AMD EPYC, Intel Xeon).", "r²SCAN+rVV10 relaxation of a slab in our DFT code (60 atoms): 40 s on 16 vCPUs (AMD EPYC).", "r²SCAN+rVV10 single point of a slab in our DFT code (60 atoms): 56 s on 16 vCPUs (AMD EPYC)."]}